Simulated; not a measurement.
{"property": "how strain changes a point defect's energies", "host": "α-Al2O3", "formula": "Al2O3", "defect": "Au on a site of Al", "symbol": "Au_Al", "method": "Plane-wave PAW DFT, in a supercell of 190 sites with one k-point away from Γ, Gaussian smearing of 0.01 eV and no symmetry, at 0 K and without vibrations, dispersion or spin–orbit coupling. Each charge starts from its own lowest site, structure and spin, which a search of many sites, rebonded shapes and random moves had found in r²SCAN and HSE06, without strain. HSE06 relaxed the atoms to 0.005 eV/Å without strain, and to 0.01 at each strain of the series. DD-r²SCAN and r²SCAN each moved the atoms again, without strain. Each method has its own lattice and elastic constants, and its cutoff's middle is 510 eV in HSE06, 570 eV in DD-r²SCAN and 570 eV in r²SCAN. DD-r²SCAN is a dielectric-dependent global hybrid on r²SCAN, whose 32.2% of exact exchange is the inverse of r²SCAN's optical permittivity. G₀W₀ gives only the slope of the host's gap, on r²SCAN's orbitals and lattice and among 4×4×4 k-points. Each relaxed cell was searched for lower electronic states, with an open shell's net spin held. A strained one starts from the unstrained structure and magnetic order, so another form may come lower under strain. Dipoles come from the stress less the perfect supercell's, averaged over the defect's own symmetry. Charged formation energies have Kumagai and Oba's correction, with r²SCAN's static permittivity and its slope in the strain. Their dipoles take the band edge's own slope, in place of the program's estimated offset.", "known_error": "Against measurements, and as a share of their mean size, HSE06 missed the volumes of 12 dopants in Si, Ge, GaAs and diamond by 20% on average, the pressure shifts of 16 levels in Si, Ge, GaAs and InP by 19%, and the traceless dipoles of 6 defects in Si and diamond by 26%, with every clear sign right. Most of those levels' shifts are largely the band's own. No other host was checked, and so no oxide or nitride.", "definitions": "Strain and stress are positive in tension. The conventional cell's a lies along x and its b in the plane of x and y, and tensors are listed as xx, yy, zz, yz, xz and xy. The elastic dipole is minus the formation energy's slope in the strain, with the atoms' chemical potentials fixed. The relaxation volume is that energy's slope in the pressure, where 1 Å³ is 6.24 meV/GPa. It's the crystal's change of volume at a fixed number of sites. An atom's listed neighbours are only its nearest, and may leave out bonds that are over about a tenth longer. A charged defect's values depend on where its electrons go, and have the Fermi level tied to the valence band's top unless they name the conduction band. Where a strain splits either edge, dipoles and slopes take its mean, while the series takes the highest valence state and the lowest conduction one. Under biaxial strain the crystal is a film on the named plane with a free face, and under uniaxial stress a bar along the named direction with free sides, both by linear elasticity. Slopes are for the printed orientation under each equivalent plane or direction. The series takes at each sign the one that lowers the energy most, as if the defect could turn. Each charge is oriented and turned by itself, so the difference of two charges' printed slopes needn't be a level's. The values hold only for the printed form and its copies under the host's symmetry. Any form on an unlike site or along an unlike bond wasn't strained, though it can lie close in energy and have slopes of the other sign.", "notes": ["By the search it can also take the charge +1 and +2, at which it wasn't strained.", "All the methods share a supercell and k-point that needn't have the host's symmetry. Where an unpaired electron has nearly equal orbitals to choose from, that can pick one or turn the dipole."], "host_crystal": {"space_group": "R-3c", "a_b_c_Å": {"HSE06": [4.753, 4.753, 12.98], "DD-r²SCAN": [4.719, 4.719, 12.89], "r²SCAN": [4.759, 4.759, 12.996]}, "volume_per_atom_Å3": {"HSE06": 8.46, "DD-r²SCAN": 8.29, "r²SCAN": 8.5}, "bulk_modulus_GPa": {"HSE06": 258, "DD-r²SCAN": 277, "r²SCAN": 255}, "elastic_constants_in_HSE06_GPa": {"C11": 500, "C12": 166, "C13": 121, "C14": 21, "C24": -21, "C33": 503, "C44": 150, "C56": 21, "C66": 167}, "band_gap_eV": {"HSE06": 8.17, "DD-r²SCAN": 10.51, "r²SCAN": 7.15}, "gap_under_pressure_meV_per_GPa": {"HSE06": 51.3, "DD-r²SCAN": 50.2, "r²SCAN": 49.6, "G₀W₀": 56.8}, "dipole_to_add_per_unit_charge_for_the_conduction_band_in_HSE06_eV": [17.6, 17.6, 5.3, 0.0, 0.0, 0.0]}, "states": [{"charge": 0, "net_spin_μB": 2, "structure_in_HSE06": {"point_group_within_0.04_Å": "3", "in_words": "One Au has 6 O at 2.06 to 2.16 Å and 1 Al at 2.74 Å, and lies on a site of Al, which in the perfect crystal has 6 neighbours at a mean 1.91 Å. The largest moments, in μB, are 0.95 on Au, 0.16 on O, 0.16 on O and 0.16 on O.", "nearest_atoms_Å": ["Au 0.00 0.00 0.00", "O -0.83 1.68 0.84", "O -1.04 -1.56 0.84", "O 1.87 -0.12 0.84", "O 0.82 -1.32 -1.50", "O -1.55 -0.05 -1.50", "O 0.73 1.37 -1.50", "Al 0.00 0.00 -2.74"]}, "Bader_charges_and_volumes_in_HSE06": "Au +1.26 e and 13.2 Å³; the perfect host's Al +2.59 e and 3.1 Å³; the perfect host's O -1.72 e and 12.0 Å³", "elastic_dipole_eV": {"HSE06": [18.4, 18.4, 16.0, 0.0, 0.0, 0.0], "DD-r²SCAN": [19.4, 19.4, 16.7, 0.0, 0.0, 0.0], "r²SCAN": [19.0, 19.0, 16.2, 0.0, 0.0, 0.0]}, "relaxation_volume_Å3": {"HSE06": 10.9, "DD-r²SCAN": 10.7, "r²SCAN": 11.3}, "slopes_of_the_formation_energy": {"meV_per_%_of_biaxial_strain": {"(0 0 1)": {"HSE06": -291, "DD-r²SCAN": -307, "r²SCAN": -303}}, "meV_per_%_of_strain_under_uniaxial_stress": {"[1 0 0], [0 1 0], [1 1 0]": {"HSE06": -102, "DD-r²SCAN": -108, "r²SCAN": -107}}}}, {"charge": -1, "net_spin_μB": 1, "structure_in_HSE06": {"point_group_within_0.04_Å": "1", "in_words": "One Au has 6 O at 2.04 to 2.42 Å, and lies 0.24 Å from a site of Al, which in the perfect crystal has 6 neighbours at a mean 1.91 Å. The host's other largest moves are O by 0.40 Å. The largest moments, in μB, are 0.56 on Au, 0.11 on O, 0.10 on O and 0.10 on O.", "nearest_atoms_Å": ["Au 0.00 0.00 0.00", "O 0.84 1.75 0.66", "O -1.93 -0.10 0.67", "O 1.13 -1.70 0.65", "O 1.54 -0.03 -1.65", "O -0.82 -1.30 -1.67", "O -0.75 1.44 -1.79"]}, "Bader_charges_and_volumes_in_HSE06": "Au +0.93 e and 14.4 Å³", "elastic_dipole_eV": {"HSE06": [26.0, 26.9, 13.6, -1.7, 1.3, -2.6], "DD-r²SCAN": [27.7, 28.5, 14.2, -1.8, 1.3, -2.7], "r²SCAN": [26.2, 27.2, 13.3, -1.5, 1.2, -2.5]}, "relaxation_volume_Å3": {"HSE06": 13.6, "DD-r²SCAN": 13.4, "r²SCAN": 13.8}, "relaxation_volume_with_the_Fermi_level_at_the_conduction_band_Å3": {"HSE06": 5.4, "DD-r²SCAN": 5.4, "r²SCAN": 5.8}, "slopes_of_the_formation_energy": {"meV_per_%_of_biaxial_strain": {"(0 0 1)": {"HSE06": -463, "DD-r²SCAN": -492, "r²SCAN": -471}}, "meV_per_%_of_strain_under_uniaxial_stress": {"[1 0 0]": {"HSE06": -159, "DD-r²SCAN": -172, "r²SCAN": -163}, "[0 1 0]": {"HSE06": -195, "DD-r²SCAN": -207, "r²SCAN": -198}, "[1 1 0]": {"HSE06": -133, "DD-r²SCAN": -142, "r²SCAN": -138}}}}, {"charge": -2, "net_spin_μB": 0, "structure_in_HSE06": {"point_group_within_0.1_Å": "3", "in_words": "One Au has 3 O at 2.08 Å, and lies 0.68 Å from a site of Al, which in the perfect crystal has 6 neighbours at a mean 1.91 Å. The host's other largest moves are O by 0.42 Å, O by 0.42 Å and O by 0.42 Å.", "nearest_atoms_Å": ["Au 0.00 0.00 0.00", "O 0.92 1.86 0.18", "O 1.15 -1.73 0.18", "O -2.07 -0.13 0.18"]}, "Bader_charges_and_volumes_in_HSE06": "Au +0.46 e and 15.7 Å³", "elastic_dipole_eV": {"HSE06": [35.4, 35.4, 11.0, 0.0, 0.0, 0.0], "DD-r²SCAN": [37.5, 37.5, 11.8, 0.0, 0.0, 0.0], "r²SCAN": [35.4, 35.4, 10.6, 0.0, 0.0, 0.0]}, "relaxation_volume_Å3": {"HSE06": 16.6, "DD-r²SCAN": 16.4, "r²SCAN": 16.7}, "relaxation_volume_with_the_Fermi_level_at_the_conduction_band_Å3": {"HSE06": 0.2, "DD-r²SCAN": 0.3, "r²SCAN": 0.8}, "slopes_of_the_formation_energy": {"meV_per_%_of_biaxial_strain": {"(0 0 1)": {"HSE06": -655, "DD-r²SCAN": -692, "r²SCAN": -657}}, "meV_per_%_of_strain_under_uniaxial_stress": {"[1 0 0], [0 1 0], [1 1 0]": {"HSE06": -229, "DD-r²SCAN": -244, "r²SCAN": -232}}}}], "levels": [{"transition": "(0/-1)", "above_the_valence_band_eV": {"HSE06": 3.7, "DD-r²SCAN": 4.77, "r²SCAN": 3.07}, "growth_of_its_distance_from_the_valence_band_meV_per_GPa": {"HSE06": 17, "DD-r²SCAN": 17, "r²SCAN": 15}, "growth_of_its_distance_from_the_conduction_band_meV_per_GPa": {"HSE06": 35, "DD-r²SCAN": 33, "r²SCAN": 34}}, {"transition": "(-1/-2)", "above_the_valence_band_eV": {"HSE06": 4.13, "DD-r²SCAN": 5.26, "r²SCAN": 3.44}, "growth_of_its_distance_from_the_valence_band_meV_per_GPa": {"HSE06": 19, "DD-r²SCAN": 19, "r²SCAN": 18}, "growth_of_its_distance_from_the_conduction_band_meV_per_GPa": {"HSE06": 32, "DD-r²SCAN": 31, "r²SCAN": 32}}], "agreement_of_the_methods": "Each of the defect's volumes and slopes has 3 methods. Of the 17 that aren't close to zero, they agree on every sign, and their range is a median 6% of the largest size. They agree on the order of the charges' volumes.", "series_in_HSE06": {"hydrostatic_pressure": {"volume_change_%": [-1.5, 0.0, 1.5], "pressure_GPa": [3.99, 0.0, -3.74], "band_gap_eV": [8.369, 8.17, 7.973], "charge_0": {"change_in_formation_energy_meV": [268, 0, -259], "mean_distance_from_Au_to_its_6_nearest_O_Å": [2.098, 2.107, 2.116]}, "charge_-1": {"change_in_formation_energy_meV": [331, 0, -323], "mean_distance_from_Au_to_its_5_nearest_O_Å": [2.146, 2.155, 2.164]}, "charge_-2": {"change_in_formation_energy_meV": [400, 0, -396], "mean_distance_from_Au_to_its_3_nearest_O_Å": [2.072, 2.081, 2.09]}, "(0/-1)_above_the_valence_band_eV": [3.761, 3.698, 3.634], "(-1/-2)_above_the_valence_band_eV": [4.2, 4.131, 4.058]}, "biaxial_strain_on_(0 0 1)": {"strain_%": [-2.0, -1.0, 0.0, 1.0, 2.0], "stress_GPa": [-13.01, -6.29, 0.0, 5.88, 11.37], "volume_change_per_unit_strain": 1.52, "band_gap_eV": [8.594, 8.408, 8.17, 7.843, 7.519], "rise_of_the_valence_top_beyond_its_mean_slope_meV": [222, 88, 0, -2, -6], "charge_0": {"change_in_formation_energy_meV": [588, 293, 0, -289, -574], "mean_distance_from_Au_to_its_6_nearest_O_Å": [2.088, 2.098, 2.107, 2.117, 2.127]}, "charge_-1": {"change_in_formation_energy_meV": [711, 377, 0, -458, -907], "mean_distance_from_Au_to_its_5_nearest_O_Å": [2.132, 2.143, 2.155, 2.166, 2.178]}, "charge_-2": {"change_in_formation_energy_meV": [874, 480, 0, -644, -1274], "mean_distance_from_Au_to_its_3_nearest_O_Å": [2.054, 2.068, 2.081, 2.094, 2.108]}, "(0/-1)_above_the_valence_band_eV": [3.821, 3.782, 3.698, 3.528, 3.364], "(-1/-2)_above_the_valence_band_eV": [4.294, 4.234, 4.131, 3.945, 3.765]}, "uniaxial_stress_along_[1 0 0]_unless_another_is_named": {"strain_%": [-1.0, 0.0, 1.0], "stress_GPa": [-4.3, 0.0, 4.23], "volume_change_per_unit_strain": 0.53, "band_gap_eV": [8.242, 8.17, 8.053], "rise_of_the_valence_top_beyond_its_mean_slope_meV": [40, 0, 0], "charge_0": {"change_in_formation_energy_meV": [102, 0, -102], "mean_distance_from_Au_to_its_6_nearest_O_Å": [2.104, 2.107, 2.111]}, "charge_-1": {"direction": ["[1 1 0]", null, "[0 1 0]"], "change_in_formation_energy_meV": [89, 0, -196], "mean_distance_from_Au_to_its_5_nearest_O_Å": [2.15, 2.155, 2.158]}, "charge_-2": {"change_in_formation_energy_meV": [144, 0, -232], "mean_distance_from_Au_to_its_3_nearest_O_Å": [2.076, 2.081, 2.085]}, "(0/-1)_above_the_valence_band_eV": [3.685, 3.698, 3.603], "(-1/-2)_above_the_valence_band_eV": [4.186, 4.131, 4.096]}}, "run_times": ["HSE06 relaxation and search for lower states of the perfect supercell, in the DFT code (190 atoms): 35 s on one H200.", "HSE06 relaxation and search for lower states, in the DFT code, 3 runs (190 atoms): 28 to 39 s each on one H100.", "HSE06 relaxations and searches for lower states under strain of the perfect supercell, in the DFT code (190 atoms): 43 s on one H100.", "HSE06 relaxations and searches for lower states under strain of the perfect supercell, in the DFT code, 4 runs (190 atoms): 38 to 74 s each on one H200.", "HSE06 relaxations and searches for lower states under strain, in the DFT code, 3 runs (190 atoms): 166 to 215 s each on one H100.", "DD-r²SCAN relaxation and search for lower states of the perfect supercell, in the DFT code (190 atoms): 36 s on one H200.", "DD-r²SCAN relaxation and search for lower states, in the DFT code, 3 runs (190 atoms): 38 to 55 s each on one H100.", "r²SCAN relaxation and search for lower states of the perfect supercell, in the DFT code (190 atoms): 118 s on 8 vCPUs (AMD EPYC).", "r²SCAN relaxation and search for lower states, in the DFT code, 3 runs (190 atoms): 237 to 506 s each on 8 vCPUs (AMD EPYC, Intel Xeon)."]}